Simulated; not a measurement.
{"title": "Electromigration barriers: the Al vacancy in Al2Lu", "crystal": {"formula": "Al2Lu", "structure": "C15", "space group": "Fd-3m (227)", "r²SCAN conventional cell's edges in Å, and its angles": [7.704, 7.704, 7.704, 90.0, 90.0, 90.0]}, "method": "Plane-wave PAW DFT in our DFT code, in a periodic cell of 96 sites, at the perfect crystal's lattice at 0 K, with no spin–orbit coupling or zero-point energy. The learned potential PET-MAD proposed the starting structures, and gives none of the values. Structures and vibrations are r²SCAN's, without spin, with 0.25 eV of Gaussian smearing and k-points about 0.24 Å⁻¹ apart. Energies are single points on an interpolated mesh that is three times as fine, extrapolated from 0.15 eV of smearing to none, each with a search for lower electronic and magnetic states at 0.41 Å⁻¹. PBEsol and RPBE take those structures, scaled to their own volumes of the crystal. The smooth cutoff's middle is 360 eV in r²SCAN and 360 eV in the others. Each energy is corrected to zero pressure, by r²SCAN's stress and bulk modulus.", "lab_check": "This method missed its lab check. The main method differed from the measured values of 12 energies of vacancies' formation and migration by 12% on average; 5 elements' activation energies of self-diffusion by 3% on average; 5 elements' diffusion coefficients at high temperatures by a factor of 6.9 on average (all too low); 7 tracers' activation energies in compounds by 27% on average (5 too high); and 4 tracers' diffusion coefficients in compounds by a factor of 110 on average (all too low). Those are in Al, Co, Cu, Mo, MoSi2, Ni2Si, Ni3Al, NiAl, TiAl and W, and we found no firm value for Ru, Rh or Ir. Only the compounds' tracers were outside our limits. Compounds were taken as exactly stoichiometric, though a slight excess of one element can move their energies by more than these misses.", "our_tests": "In r²SCAN, in five or six crystals of high symmetry, cells of over twice the size moved 24 single defects' formation energies by 2% on average (0.13 eV at most), and 10 vacancies' barriers by 2% (0.08 eV). One of those cells' 9 searches for an interstitial missed its lowest form, by 0.2 eV. Denser k-points moved such energies by under 1% on average, and prefactors by up to threefold. A second search, on another potential, repeated 20 of 20 defects' barriers, and VASP's single points differed on 13 by under 1% on average (0.04 eV at most). A search can still miss a lower form or route. ", "about": "As this defect travels it carries 1 Al atom the other way. A migration barrier is the highest saddle of the lowest route found on which the defect advances without end, over the lowest form that has the same atoms, which needn't lie on that route. How much it carries depends on its number too, so the activation energy adds its formation energy, with atoms taken from or given to the bulk. That is an effective energy at 300 °C, with the chemical potentials that the bulk's single defects set at the exact composition. Rates are from classical harmonic transition-state theory, with the forms in equilibrium with each other, and are poor for barriers under about 0.15 eV. All methods use r²SCAN's vibrations of all the free atoms, in which any mode under 1.0 THz counts as that, but for a saddle's unstable one. Diffusion is that of a walk on the listed hops. A hop with no prefactor of its own takes that of r²SCAN's limiting one, and a form with no vibrations of its own takes the entropy of r²SCAN's lowest. The walk's count of parallel paths can be threefold off. The temperatures stand for a working chip, an accelerated test and the hottest step in making its wiring, at zero pressure. The current's force isn't calculated here. Lengths are in Å, volumes in Å³, charges in e and moments in μB. Bader charges are rough, and are left out where the program found their basins unstable.", "search": {"about": "The potential tried hops of near atoms of either element into an empty site, and of two in a chain where one alone fell back. The defect had to stay within about 5 Å across, with at most three further misplaced atoms or empty sites. It sought no saddle over 7 eV. r²SCAN screened the likely hops by single points, and refined the lowest routes by climbing-image elastic bands.", "on the potential": {"forms": 7, "elastic bands": 7}, "in r²SCAN": {"single points": 3, "relaxations": 1, "elastic bands": 1}}, "effective formation energy of its lowest form, eV": {"r²SCAN": 1.7, "PBEsol": 1.61, "RPBE": 1.46, "spread": "0.24 eV, or 15% of their mean size"}, "supercell": [[7.7037, 7.7037, 7.7037], [-7.7037, 7.7037, 7.7037], [7.7037, -7.7037, 7.7037]], "perfect crystal, in r²SCAN": {"Al": {"mean Bader charge": -0.65, "mean Bader volume": 20.22}, "Lu": {"mean Bader charge": 1.3, "mean Bader volume": 16.65}}, "forms, with energies over each method's lowest": [{"form": 1, "energy, eV": {"r²SCAN": 0.0, "PBEsol": 0.0, "RPBE": 0.0}, "in r²SCAN": {"parts": [{"part": "Al vacancy", "neighbours": {"Al": "6 at 2.66", "Lu": "6 at 3.24"}, "neighbours in the perfect cell": {"Al": "6 at 2.72", "Lu": "6 at 3.19"}, "neighbours' mean Bader charges": {"Al": -0.7, "Lu": 1.27}}], "structure": {"elements, in order": "Al63Lu32", "positions": [[10.6399, -2.8686, 10.6396], [2.9363, 2.9357, 4.8346], [-2.8685, 10.6396, 10.6397], [8.6437, 4.8236, 8.6437], [6.6934, 4.7944, 6.6932], [6.7394, 2.8804, 8.6626], [0.959, 10.5841, 14.4431], [8.6655, 0.9642, 12.5184], [6.741, 0.9629, 10.5922], [6.7375, -0.9573, 12.5223], [8.6707, -0.9543, 10.5937], [4.8148, -2.8889, 4.8147], [2.8847, -2.8839, 2.8846], [10.5869, 2.892, 12.5145], [-2.8927, 2.8922, 10.5868], [8.6895, -2.8975, 8.6894], [6.7449, -2.894, 6.7449], [6.7449, -4.8189, 8.6666], [0.9629, 2.8847, 14.4485], [4.8234, 8.6439, 8.6438], [10.584, 0.9589, 14.443], [2.8804, 6.7394, 8.6625], [4.7944, 6.6935, 6.6933], [4.8148, 4.8148, 12.5186], [2.8833, 4.811, 10.5959], [2.8848, 2.8847, 12.5235], [4.811, 2.8833, 10.5959], [0.9858, 0.9858, 4.806], [-0.9589, 0.963, 2.8847], [6.7449, 6.745, 12.5135], [0.9629, -0.9587, 2.8846], [8.668, 4.8147, 16.369], [6.7464, 4.8187, 14.4411], [6.7493, 2.8901, 16.3743], [8.6666, 2.8886, 14.4446], [4.8147, 0.9617, 8.6679], [2.8901, 0.9669, 6.7492], [2.8887, -0.9627, 8.6666], [4.8186, -0.9664, 6.7464], [0.9643, 8.6654, 12.5185], [-0.9545, 8.6708, 10.5939], [-0.9572, 6.7373, 12.5223], [0.963, 6.741, 10.5923], [-2.8888, 4.8148, 4.8148], [2.8922, -2.8927, 10.5869], [2.8921, 10.587, 12.5147], [-2.8839, 2.8847, 2.8847], [4.8148, 8.668, 16.369], [2.8886, 8.6667, 14.4447], [2.8901, 6.7493, 16.3743], [4.8186, 6.7465, 14.4411], [0.9619, 4.8148, 8.6677], [-0.9661, 4.8187, 6.7463], [-0.9626, 2.8886, 8.6665], [0.9672, 2.8902, 6.7491], [0.9402, 0.9402, 12.527], [-0.9641, 0.9591, 10.584], [6.6935, 6.6936, 20.2017], [0.959, -0.9641, 10.5839], [-2.8974, 8.6894, 8.6894], [2.8848, 0.9629, 14.4486], [-4.819, 6.7449, 8.6666], [-2.8937, 6.7449, 6.745], [-0.0007, -0.0006, -0.0005], [1.9265, 1.9264, 1.9265], [3.8586, 0.0148, 3.8586], [5.791, 1.888, 5.7909], [3.8564, -3.8537, 7.6983], [5.7795, -1.9305, 9.635], [7.71, -0.0088, 7.71], [9.6232, 1.9347, 9.6232], [11.5425, 0.038, 11.5418], [5.7711, -5.7925, 5.771], [0.0147, 3.8584, 3.8582], [1.8883, 5.791, 5.7907], [0.0064, 0.0064, 7.6949], [1.9199, 1.9198, 9.6381], [3.8387, 3.8387, 7.7413], [5.7709, 5.7712, 9.6147], [3.85, -0.0054, 11.5601], [5.7732, 1.9313, 13.4832], [7.6982, 3.8565, 11.5536], [1.9314, -1.9242, 5.7731], [-3.8535, 3.8565, 7.6982], [-1.9304, 5.7796, 9.6351], [-0.0086, 7.7099, 7.7098], [1.9346, 9.6233, 9.6234], [-0.0053, 3.8499, 11.56], [1.9314, 5.7731, 13.4833], [3.8565, 7.6983, 11.5538], [-1.9241, 1.9314, 5.7732], [3.8585, 3.8584, 15.4222], [5.791, 5.7908, 17.2954], [0.0378, 11.5424, 11.5424], [-5.7925, 5.7712, 5.771]]}}}], "hops, with energies likewise": [{"hop": 1, "from form": 1, "to form": 1, "moves": ["Al goes 2.59 Å along about ⟨101⟩, from Al's site to Al's site"], "saddle, eV": {"r²SCAN": 0.85, "PBEsol": 0.7, "RPBE": 0.7}, "r²SCAN Vineyard prefactor from form 1, THz": 8.1}], "directions": {"in any direction": {"the hops in one period of r²SCAN's route, each in some orientation and sense": [1, 1], "limiting hop": {"r²SCAN": 1, "PBEsol": 1, "RPBE": 1}, "migration barrier, eV": {"r²SCAN": 0.85, "PBEsol": 0.7, "RPBE": 0.7, "spread": "0.15 eV, or 20% of their mean size"}, "activation energy, with its formation, eV": {"r²SCAN": 2.55, "PBEsol": 2.31, "RPBE": 2.16, "spread": "0.39 eV, or 17% of their mean size"}, "r²SCAN migration volume": 2.1, "rates": {"r²SCAN unstable mode, i THz": 4.2, "r²SCAN Vineyard prefactor from form 1, in the fixed cell, THz": 8.1, "prefactor with thermal expansion, as used, THz": 13.0, "log10 of the passages over one such saddle each way, per second, over the number of defects in the lowest form": {"100 °C": {"r²SCAN": 1.7, "PBEsol": 3.7, "RPBE": 3.7, "spread": 2.0}, "300 °C": {"r²SCAN": 5.7, "PBEsol": 7.0, "RPBE": 7.0, "spread": 1.3}, "400 °C": {"r²SCAN": 6.8, "PBEsol": 7.9, "RPBE": 7.9, "spread": 1.1}}}, "log10 of the defect's own diffusion coefficient at 300 °C, in cm²/s": {"r²SCAN": -9.5, "PBEsol": -8.1, "RPBE": -8.2}, "limiting saddle, in r²SCAN": {"moving atoms": [{"element": "Al", "off the straight line": 0.25, "neighbours": {"Al": "2 at 2.60", "Lu": "1 at 2.80, 2 at 2.94"}}], "structure": {"elements, in order": "Al63Lu32", "positions": [[11.5555, -2.6188, 11.5555], [2.8975, 2.8678, 4.8061], [-2.8975, 10.5715, 10.6011], [8.636, 4.8172, 8.6359], [6.6796, 4.7923, 6.6795], [6.7377, 2.8763, 8.659], [0.9554, 10.58, 14.4413], [8.6599, 0.9787, 12.5296], [6.7671, 0.9387, 10.5847], [6.7448, -0.9604, 12.5267], [8.7614, -1.0089, 10.6554], [4.8231, -2.8804, 4.823], [2.8807, -2.8804, 2.8806], [10.5835, 2.9239, 12.5275], [-2.8798, 2.924, 10.5835], [8.7279, -2.9113, 8.7278], [6.7714, -2.8865, 6.7714], [6.7484, -4.8273, 8.6696], [0.966, 2.8763, 14.452], [4.8226, 8.6424, 8.6403], [10.5814, 0.9787, 14.4511], [2.8806, 6.7432, 8.6625], [4.7519, 6.6947, 6.6459], [4.8152, 4.8084, 12.5188], [2.8886, 4.8084, 10.5922], [2.8876, 2.8766, 12.5215], [4.8161, 2.8766, 10.5894], [0.9612, 0.9644, 4.8069], [-0.9648, 0.9575, 2.8833], [6.7363, 6.7378, 12.5085], [0.951, -0.9689, 2.8758], [8.679, 4.8161, 16.3623], [6.7487, 4.816, 14.432], [6.7473, 2.8887, 16.3637], [8.6655, 2.8976, 14.4456], [4.8203, 0.9575, 8.6685], [2.8968, 0.9644, 6.7425], [2.8988, -0.9659, 8.6711], [4.8279, -0.9689, 6.7527], [0.9649, 8.6611, 12.5239], [-0.9611, 8.6681, 10.6004], [-0.9509, 6.7347, 12.5315], [0.9675, 6.7378, 10.6024], [-2.8885, 4.8084, 4.8151], [2.8886, -2.8953, 10.5922], [2.8858, 10.5802, 12.5197], [-2.8858, 2.8766, 2.8876], [4.826, 8.6824, 16.3635], [2.8811, 8.6424, 14.4707], [2.9518, 6.6948, 16.465], [4.8231, 6.7432, 14.4484], [0.9551, 4.8161, 8.6789], [-0.9753, 4.816, 6.7486], [-0.9617, 2.8976, 8.6654], [0.9564, 2.8887, 6.7473], [0.9367, 0.9387, 12.5262], [-0.9561, 0.9787, 10.5813], [6.646, 6.6948, 20.1592], [0.9589, -0.9605, 10.5842], [-2.8968, 8.6681, 8.6648], [2.8834, 0.9575, 14.4425], [-4.8278, 6.7347, 8.6546], [-2.8988, 6.7378, 6.7362], [-0.0148, -0.0144, -0.0148], [1.9143, 1.8792, 1.9142], [3.8519, -0.0042, 3.8518], [5.7894, 1.8792, 5.7894], [3.8592, -3.8468, 7.7097], [5.8034, -1.9389, 9.6456], [7.7185, -0.0144, 7.7184], [9.6224, 1.9294, 9.6224], [11.5555, 0.1844, 11.5555], [5.785, -5.7743, 5.7849], [-0.0034, 3.8393, 3.8715], [1.8413, 5.8218, 5.8624], [0.0213, 0.0188, 7.6824], [1.9289, 1.9243, 9.6366], [3.8322, 3.8393, 7.707], [5.7618, 5.7648, 9.604], [3.8519, -0.0127, 11.5555], [5.7748, 1.9243, 13.4743], [7.6976, 3.8569, 11.5481], [1.9334, -1.921, 5.7702], [-3.8591, 3.8569, 7.6975], [-1.9334, 5.7827, 9.637], [-0.0212, 7.7225, 7.7249], [1.933, 9.628, 9.6325], [0.0061, 3.8569, 11.5628], [1.942, 5.7648, 13.507], [3.8519, 7.691, 11.5555], [-1.933, 1.9243, 5.7747], [3.8715, 3.8393, 15.4039], [5.8625, 5.8218, 17.2485], [0.0034, 11.5429, 11.5358], [-5.8033, 5.7648, 5.7617]]}}}}, "for reference, copper's vacancy, calculated alike": {"migration barrier, eV": {"r²SCAN": 0.81, "PBEsol": 0.82, "RPBE": 0.69}, "activation energy, with its formation, eV": {"r²SCAN": 1.96, "PBEsol": 2.07, "RPBE": 1.68}}, "run_times": ["r²SCAN relaxation of the crystal, and its stresses in each functional, in our DFT code (6 atoms): 44 s on 16 vCPUs (AMD EPYC).", "r²SCAN relaxation in our DFT code (96 atoms): 16 s on 16 vCPUs (AMD EPYC).", "r²SCAN single point, with a search for lower electronic states, in our DFT code (96 atoms): 212 s on 16 vCPUs (AMD EPYC).", "PBEsol single point, with a search for lower electronic states, in our DFT code, 3 runs (95 to 96 atoms): 11 s each on one H200.", "RPBE single point, with a search for lower electronic states, in our DFT code, 3 runs (95 to 96 atoms): 12 to 16 s each on one H200.", "r²SCAN vibrations in our DFT code, 4 runs (95 to 96 atoms): 10 to 131 s each on one H200.", "search for forms and paths on a learned potential (95 atoms): 105 s on 16 vCPUs (AMD EPYC).", "r²SCAN single points on proposed structures in our DFT code (95 atoms): 9 s on one H200.", "r²SCAN relaxation in our DFT code (95 atoms): 7 s on one H200.", "r²SCAN climbing-image elastic band in our DFT code (95 atoms): 16 s on one H200.", "r²SCAN single point, with a search for lower electronic states, in our DFT code, 2 runs (95 atoms): 15 to 18 s each on one H200."]}